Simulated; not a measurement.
{"material": "Fd-3m YRh₂(110) on Fd-3m La₂Hf₂O₇(110)", "family": "metals on semiconductors and insulators", "design": {"substrate": "La2Hf2O7", "film": "YRh2", "fit": 1}, "method": "One abrupt interface between two stoichiometric slabs in vacuum, at 0 K, with the film strained to the substrate. Indices are on the axes of each space group's standard setting. Each crystal was relaxed beforehand in r²SCAN+rVV10 in VASP. The learned potential PET-MAD ranked its faces and endings, and with D3 chose the arrangement, and but for magnetic metals and some other magnets set the film's thinning and inner displacements and each slab's far face, which DFT holds as they are. r²SCAN+rVV10 in our DFT code (PAW, 480 eV, dipole correction) relaxed up to 6 Å on each side of the interface, and the same atoms of each slab alone, for up to three pairs of endings. The values are those of the pair with the highest work of separation less the cost of its two cuts, which is the potential's less what the bare slabs gain in DFT. Band edges are those of the unstrained bulk crystals in HSE06, plus any spin–orbit shift from r²SCAN in VASP, lined up by the atoms' potentials in each slab's middle, and followed to the interface along any field there.", "check_against_measurements": {"summary": "The barriers were compared with published measurements on 249 pairs, whatever face was measured and with a pair's two barriers related by its measured gap, and were 0.45 eV off for electrons and 0.53 for holes (root mean square), with the largest misses on wide gaps. Their differences between two substrates under one metal beat predicting none, though for electrons only narrowly without the gaps of over 5 eV, but those between two metals on one substrate didn't: they were 0.44 eV off against 0.38, though 70% of those measured at 0.2 eV or more had the right sign. The works were compared with those of 62 pairs, mostly from liquid drops on ceramics or glass and then raised by 28% (the median by which the solid metals' calculated surface energies exceed their liquids' measured surface tensions), and were 0.76 J/m² too high on average, most of all on nitrides, SiC and diamond, and their differences were worse than predicting none (1.04 against 0.54 J/m²). The dipole is unchecked. Where two metals' barriers were calculated to differ by 0.65 eV or more, the measured difference was typically a third of that, so a ranking of metals is the calculation's, and may not hold in real contacts. The 25 electron barriers that were calculated at 0.6 eV or less, with 1.5 eV or more for holes, were 0.5 eV too low on average. About a fifth of the library was added after this comparison: most of its magnets, ordered alloys and semimetals, every crystal of over 24 atoms, and those with Pr, Nd or a noble gas. Eleven electron barriers with those metals, seven of them Cr's, were then 0.77 eV off, or 0.43 without Cr on BN, which was 2.2 eV too low. Three more were stopped unfinished.", "properties": {"electron barrier": {"bar": "missed, with an error in a change of substrate of 0.63 eV, against a bar of 0.40 and 1.31 for predicting no change", "least_change_taken_as_resolved": "0.65 eV"}, "hole barrier": {"bar": "missed, with an error in a change of substrate of 0.80 eV, against a bar of 0.40 and 1.71 for predicting no change", "least_change_taken_as_resolved": "0.8 eV"}}, "failed": {"a barrier's change between two metals on one substrate": "an error of 0.44 eV, against a bar of 0.40 and 0.38 for predicting no change", "work of separation": "an error in a change of 1.04 J/m², against a bar of 0.45 and 0.54 for predicting no change"}}, "known_limit": "Against measurements of liquid metals on crystals with a gap, this method's works of separation did worse than predicting no change. They are those of ideal, clean faces, and can be many times the measured ones, above all on diamond, SiC and nitrides. Our DFT code often warns that a k-mesh, which is shifted off Γ, lacks the crystal's symmetry. For 107 bulk crystals with that warning, the HSE06 gaps were within 0.1 eV of VASP's. Its effect on the slabs is untested.", "warnings": ["Nothing tests how far the two crystals would react in time, or whether this interface could be grown. Other faces, endings or oxygen contents can give very different values."], "caution": "Some of these results are doubtful; see the notes after them.", "substrate": {"formula": "La2Hf2O7", "space_group": "Fd-3m", "lattice_lengths_A": [10.736, 10.736, 10.736], "face": "(110)", "cells_in_the_ending": 1, "outer_planes_before_relaxing": "O₂, LaHf at 0.3 Å, O₂ at 0.7 Å, La₂Hf₂O₆ at 2.2 Å (the cut goes through a plane of O₄, and leaves it partly filled, with O₂)", "on_the_relaxed_bare_face": "each element's outermost atom lies at a depth of 0.0 Å for O, 0.2 Å for La and 0.3 Å for Hf", "hse06_gap_eV": 5.9, "r2scan_rvv10_gap_without_spin_orbit_coupling_eV": 4.76, "spin_orbit_coupling_included": true, "bare_ionisation_energy_eV": 6.66, "bare_electron_affinity_eV": 0.76}, "film": {"formula": "YRh2", "space_group": "Fd-3m", "lattice_lengths_A": [7.482, 7.482, 7.482], "face": "(110)", "cells_in_the_ending": 1, "outer_planes_before_relaxing": "Rh, Y₂Rh₂ at 1.3 Å, Rh₂ at 2.6 Å (the cut goes through a plane of Rh₂, and leaves it partly filled, with Rh)", "on_the_relaxed_bare_face": "each element's outermost atom lies at a depth of 0.0 Å for Rh and 1.0 Å for Y", "note": "The lattice lengths are the unstrained crystal's, and the bare levels the strained film's.", "bare_work_function_eV": 3.99}, "fit": "2 cells of YRh₂(110) on 1 of La₂Hf₂O₇(110), with [001] along [1-10], in 81.5 Å² and 170 atoms; the film is strained by +1.5% and +1.5% in the plane and −1.4% along its normal", "values": {"electron_barrier_eV": 2.05, "hole_barrier_eV": 3.85, "work_of_separation_J_per_m2": 1.34, "shortest_distance_across_A": 2.16, "interface_dipole_eV": 1.18}, "standard_errors": {}, "definitions": {"electron_barrier_eV": "The substrate's conduction edge less the Fermi level.", "hole_barrier_eV": "The Fermi level less the substrate's valence edge.", "work_of_separation_J_per_m2": "The energy to part the interface into two relaxed slabs, with the film still strained.", "shortest_distance_across_A": "The shortest distance between an atom of the substrate and one of the film.", "interface_dipole_eV": "How far joining raises the film's levels against the substrate's, from where a common vacuum level puts them."}, "search": ["the learned potential PET-MAD, with D3's dispersion, relaxed 30 placings of 3 pairs of endings, and has a work of separation of 1.35 J/m² for this one", "La₂Hf₂O₇ ends, before relaxing and in one cell of its face, in O₂, LaHf at 0.3 Å, O₂ at 0.7 Å, La₂Hf₂O₆ at 2.2 Å (the cut goes through a plane of O₄, and leaves it partly filled, with O₂)", "YRh₂ ends, before relaxing and in one cell of its face, in Rh, Y₂Rh₂ at 1.3 Å, Rh₂ at 2.6 Å (the cut goes through a plane of Rh₂, and leaves it partly filled, with Rh)"], "other_endings": ["in the same DFT with YRh₂ ending in Rh₂, Y₂Rh₂ at 1.3 Å, Rh₂ at 2.6 Å, which ranks 0.07 J/m² behind: electron barrier 2.24 eV, hole barrier 3.66 eV, dipole +1.18 eV and work of separation 1.28 J/m², with a bare work function of 4.17 eV for YRh₂ and Rh–O nearest across (its joined cell's furthest atom, of Y, moved 0.99 Å)", "in the same DFT with YRh₂ ending in Y₂Rh₂, Rh₂ at 1.3 Å, Y₂Rh₂ at 2.6 Å, which ranks 0.20 J/m² behind: electron barrier 1.63 eV, hole barrier 4.28 eV, dipole +1.17 eV and work of separation 1.17 J/m², with a bare work function of 3.56 eV for YRh₂ and Y–O nearest across (its joined cell's furthest atom, of O, moved 0.72 Å)"], "bonding": "shortest distance across 2.16 Å (Rh–O, the film's atom first); contacts within 1.17 times their covalent radii and 0.7 Å of both atoms' shortest: Rh–O 2.5 per nm² at 2.16–2.19 Å, Y–O 4.9 per nm² at 2.17–2.38 Å, Rh–La 3.7 per nm² at 2.62–3.13 Å", "structure": {"cell_A": [[7.592, 0.0, 0.0], [0.0, 10.736, 0.0], [0.0, 0.0, 48.0]], "symbols": "O O La Hf O O La La Hf Hf O O O O O O O O O O La La Hf Hf O O O O La La Hf Hf O O O O O O O O O O La La Hf Hf O O O O La La Hf Hf O O O O O O O O O O La La Hf Hf O O O O La La Hf Hf O O O O O O O O O O La La Hf Hf O O O O La La Hf Hf O O O O O O O O La Hf O O Rh Y Y Rh Rh Rh Rh Y Y Rh Rh Rh Rh Y Y Rh Rh Rh Rh Y Y Rh Rh Rh Rh Y Y Rh Rh Rh Rh Y Y Rh Rh Rh Rh Y Y Rh Rh Rh Rh Y Y Rh Rh Rh Rh Y Y Rh Rh Rh Rh Y Y Rh Rh Rh", "substrate_atoms": 110, "positions_from_the_learned_potential_A": [[5.9, 8.11, 7.43], [1.69, 8.11, 7.43], [3.79, 9.57, 7.64], [7.59, 9.23, 7.77], [1.48, 0.01, 7.99], [6.12, 0.01, 7.99], [1.92, 6.7, 9.4], [5.67, 6.7, 9.4], [1.8, 1.2, 9.59], [5.79, 1.2, 9.59], [3.79, 8.3, 9.46], [0.0, 5.51, 9.54], [0.0, 2.12, 9.52], [3.8, 0.72, 9.27], [0.0, 8.55, 9.58], [3.8, 5.18, 9.51], [1.58, 10.7, 11.09], [2.26, 2.7, 10.96], [5.34, 2.7, 10.95], [6.01, 10.7, 11.09], [7.59, 4.04, 11.26], [3.8, 9.26, 11.5], [7.59, 9.32, 11.48], [3.79, 4.1, 11.28], [6.01, 8.07, 11.77], [5.35, 5.36, 11.78], [2.24, 5.36, 11.78], [1.58, 8.07, 11.77], [5.69, 1.34, 13.3], [1.9, 1.34, 13.3], [5.69, 6.71, 13.3], [1.9, 6.71, 13.3], [7.59, 2.68, 13.3], [3.8, 10.74, 13.3], [3.8, 7.57, 13.3], [0.0, 5.85, 13.3], [3.8, 3.16, 13.3], [0.0, 10.26, 13.3], [5.35, 5.37, 14.86], [6.03, 8.05, 14.86], [1.56, 8.05, 14.86], [2.24, 5.37, 14.86], [3.8, 9.39, 15.2], [0.0, 4.03, 15.2], [3.8, 4.03, 15.2], [0.0, 9.39, 15.2], [2.24, 2.68, 15.54], [1.56, 10.74, 15.54], [6.03, 10.74, 15.54], [5.35, 2.68, 15.54], [1.9, 6.71, 17.1], [5.69, 6.71, 17.1], [1.9, 1.34, 17.1], [5.69, 1.34, 17.1], [3.8, 8.05, 17.1], [0.0, 5.37, 17.1], [0.0, 2.2, 17.1], [3.8, 0.48, 17.1], [0.0, 8.53, 17.1], [3.8, 4.89, 17.1], [1.56, 0.0, 18.66], [2.24, 2.68, 18.66], [5.35, 2.68, 18.66], [6.03, 0.0, 18.66], [0.0, 4.03, 19.0], [3.8, 9.39, 19.0], [0.0, 9.39, 19.0], [3.8, 4.03, 19.0], [6.03, 8.05, 19.34], [5.35, 5.37, 19.34], [2.24, 5.37, 19.34], [1.56, 8.05, 19.34], [5.67, 1.4, 20.85], [1.92, 1.4, 20.84], [5.71, 6.67, 20.88], [1.89, 6.68, 20.86], [7.59, 2.71, 20.93], [3.79, 10.73, 20.92], [3.79, 7.55, 20.9], [7.59, 5.84, 20.88], [3.79, 3.17, 20.92], [0.05, 10.3, 20.91], [5.35, 5.37, 22.45], [6.07, 8.14, 22.28], [1.57, 8.06, 22.44], [2.23, 5.36, 22.41], [3.91, 9.19, 22.72], [7.55, 4.09, 22.92], [3.8, 4.1, 22.89], [7.59, 9.34, 22.72], [2.22, 2.71, 23.19], [1.58, 10.67, 23.3], [5.99, 10.73, 23.12], [5.35, 2.73, 23.2], [1.94, 6.73, 24.57], [5.57, 6.41, 25.16], [1.83, 1.34, 24.59], [5.75, 1.29, 24.59], [3.98, 8.19, 24.77], [0.03, 5.48, 24.7], [7.58, 2.17, 24.75], [3.79, 0.93, 25.01], [7.5, 8.52, 24.65], [3.71, 5.06, 24.68], [1.52, 0.27, 26.47], [6.09, 10.58, 26.04], [3.74, 9.69, 26.64], [0.19, 9.43, 26.36], [6.98, 8.13, 27.65], [1.81, 8.11, 26.64], [5.79, 1.32, 40.57], [0.8, 1.32, 39.46], [6.25, 9.38, 39.63], [3.64, 10.72, 39.31], [3.64, 2.66, 39.31], [1.66, 9.37, 38.33], [5.51, 1.32, 38.08], [4.58, 9.38, 36.85], [2.69, 1.33, 36.85], [7.42, 2.68, 36.92], [7.42, 10.71, 36.92], [5.57, 1.33, 35.53], [1.75, 9.38, 35.65], [0.79, 1.33, 34.28], [6.51, 9.38, 34.27], [3.65, 10.72, 34.27], [3.65, 2.67, 34.27], [1.72, 9.37, 32.98], [5.51, 1.32, 32.95], [4.46, 9.37, 31.85], [2.64, 1.39, 31.64], [7.46, 2.69, 31.67], [7.46, 0.02, 31.71], [5.65, 1.48, 30.36], [1.71, 9.42, 30.3], [1.07, 1.18, 28.66], [6.41, 9.32, 29.42], [3.74, 10.73, 29.32], [3.7, 2.67, 29.21], [5.94, 0.91, 27.9], [5.79, 6.69, 40.57], [0.8, 6.69, 39.46], [6.25, 4.01, 39.63], [3.64, 5.35, 39.31], [3.64, 8.03, 39.31], [1.66, 4.01, 38.33], [5.51, 6.69, 38.08], [4.58, 4.01, 36.85], [2.69, 6.7, 36.85], [7.42, 8.05, 36.92], [7.42, 5.34, 36.92], [5.57, 6.7, 35.53], [1.75, 4.01, 35.65], [0.79, 6.7, 34.28], [6.51, 4.02, 34.27], [3.65, 5.36, 34.27], [3.65, 8.04, 34.27], [1.76, 4.03, 32.95], [5.52, 6.69, 32.97], [4.59, 4.01, 31.7], [2.59, 6.64, 31.6], [7.44, 8.0, 31.7], [7.45, 5.34, 31.62], [5.51, 6.57, 30.45], [1.65, 3.97, 30.2], [1.19, 7.01, 28.5], [6.44, 4.04, 28.97], [3.67, 5.28, 29.15], [3.69, 8.05, 29.31], [5.49, 6.61, 27.87]], "relaxed_positions_A": [[5.9, 8.11, 7.43], [1.69, 8.11, 7.43], [3.79, 9.57, 7.64], [7.59, 9.23, 7.77], [1.48, 0.01, 7.99], [6.12, 0.01, 7.99], [1.92, 6.7, 9.4], [5.67, 6.7, 9.4], [1.8, 1.2, 9.59], [5.79, 1.2, 9.59], [3.79, 8.3, 9.46], [0.0, 5.51, 9.54], [0.0, 2.12, 9.52], [3.8, 0.72, 9.27], [0.0, 8.55, 9.58], [3.8, 5.18, 9.51], [1.58, 10.7, 11.09], [2.26, 2.7, 10.96], [5.34, 2.7, 10.95], [6.01, 10.7, 11.09], [7.59, 4.04, 11.26], [3.8, 9.26, 11.5], [7.59, 9.32, 11.48], [3.79, 4.1, 11.28], [6.01, 8.07, 11.77], [5.35, 5.36, 11.78], [2.24, 5.36, 11.78], [1.58, 8.07, 11.77], [5.69, 1.34, 13.3], [1.9, 1.34, 13.3], [5.69, 6.71, 13.3], [1.9, 6.71, 13.3], [7.59, 2.68, 13.3], [3.8, 10.74, 13.3], [3.8, 7.57, 13.3], [0.0, 5.85, 13.3], [3.8, 3.16, 13.3], [0.0, 10.26, 13.3], [5.35, 5.37, 14.86], [6.03, 8.05, 14.86], [1.56, 8.05, 14.86], [2.24, 5.37, 14.86], [3.8, 9.39, 15.2], [0.0, 4.03, 15.2], [3.8, 4.03, 15.2], [0.0, 9.39, 15.2], [2.24, 2.68, 15.54], [1.56, 10.74, 15.54], [6.03, 10.74, 15.54], [5.35, 2.68, 15.54], [1.9, 6.71, 17.1], [5.69, 6.71, 17.1], [1.9, 1.34, 17.1], [5.69, 1.34, 17.1], [3.8, 8.05, 17.1], [0.0, 5.37, 17.1], [0.0, 2.2, 17.1], [3.8, 0.48, 17.1], [0.0, 8.53, 17.1], [3.8, 4.89, 17.1], [1.56, 0.0, 18.66], [2.24, 2.68, 18.66], [5.35, 2.68, 18.66], [6.03, 0.0, 18.66], [0.0, 4.03, 19.0], [3.8, 9.39, 19.0], [0.0, 9.39, 19.0], [3.8, 4.03, 19.0], [6.03, 8.05, 19.34], [5.35, 5.37, 19.34], [2.24, 5.37, 19.34], [1.56, 8.05, 19.34], [5.67, 1.4, 20.88], [1.92, 1.39, 20.87], [5.7, 6.67, 20.89], [1.89, 6.68, 20.87], [7.59, 2.71, 20.93], [3.8, 10.72, 20.93], [3.79, 7.55, 20.9], [7.59, 5.85, 20.87], [3.8, 3.16, 20.91], [0.05, 10.3, 20.9], [5.34, 5.35, 22.43], [6.07, 8.14, 22.27], [1.58, 8.05, 22.46], [2.22, 5.36, 22.41], [3.93, 9.2, 22.76], [7.54, 4.08, 22.93], [3.79, 4.1, 22.89], [7.6, 9.34, 22.73], [2.22, 2.7, 23.16], [1.58, 10.69, 23.25], [6.02, 10.74, 23.13], [5.34, 2.71, 23.21], [1.92, 6.7, 24.62], [5.54, 6.35, 25.28], [1.85, 1.34, 24.57], [5.75, 1.28, 24.61], [3.96, 8.15, 24.79], [0.01, 5.48, 24.7], [7.59, 2.14, 24.73], [3.78, 0.8, 24.92], [7.53, 8.54, 24.65], [3.7, 5.02, 24.69], [1.53, 0.28, 26.45], [6.08, 10.55, 26.05], [3.72, 9.67, 26.64], [0.2, 9.44, 26.35], [6.98, 8.25, 27.72], [1.78, 8.09, 26.65], [5.76, 1.36, 40.57], [0.76, 1.36, 39.46], [6.22, 9.41, 39.63], [3.6, 10.76, 39.31], [3.6, 2.7, 39.31], [1.63, 9.41, 38.33], [5.47, 1.36, 38.08], [4.54, 9.41, 36.85], [2.66, 1.36, 36.85], [7.38, 2.72, 36.92], [7.38, 10.74, 36.92], [5.54, 1.36, 35.53], [1.72, 9.41, 35.65], [0.75, 1.37, 34.27], [6.47, 9.42, 34.27], [3.61, 10.76, 34.27], [3.61, 2.71, 34.27], [1.69, 9.42, 33.0], [5.47, 1.38, 32.96], [4.43, 9.42, 31.82], [2.6, 1.42, 31.6], [7.41, 2.74, 31.73], [7.4, 0.08, 31.75], [5.58, 1.53, 30.4], [1.68, 9.48, 30.33], [1.1, 1.24, 28.58], [6.4, 9.46, 29.43], [3.71, 10.8, 29.3], [3.68, 2.73, 29.14], [5.95, 0.99, 27.89], [5.76, 6.73, 40.57], [0.76, 6.73, 39.46], [6.22, 4.04, 39.63], [3.6, 5.39, 39.31], [3.6, 8.07, 39.31], [1.63, 4.04, 38.33], [5.47, 6.73, 38.08], [4.54, 4.05, 36.85], [2.66, 6.73, 36.85], [7.38, 8.09, 36.92], [7.38, 5.37, 36.92], [5.54, 6.73, 35.53], [1.72, 4.05, 35.65], [0.75, 6.73, 34.27], [6.47, 4.05, 34.27], [3.61, 5.39, 34.27], [3.61, 8.08, 34.27], [1.75, 4.05, 32.94], [5.45, 6.71, 32.95], [4.54, 4.06, 31.64], [2.56, 6.68, 31.58], [7.4, 8.05, 31.7], [7.43, 5.38, 31.66], [5.52, 6.64, 30.45], [1.63, 4.0, 30.22], [1.14, 7.06, 28.53], [6.45, 4.06, 28.96], [3.66, 5.34, 29.15], [3.68, 8.08, 29.34], [5.53, 6.66, 27.88]], "largest_force_eV_per_A": 0.038}, "notes_on_the_results": {"warnings": ["La₂Hf₂O₇'s bare levels, and so the dipole, are those of its partly filled plane, and may be far from a real surface's. So may the line-up, where the crystals hardly bond.", "The joined cell has rearranged, moving an atom of O in La₂Hf₂O₇ by 1.2 Å, and another search could end elsewhere.", "The crystals have begun to react or mix, and the values include that. These atoms have lost at least half of their shortest bonds to their own crystal, and are bonded to the other: 1 La of La₂Hf₂O₇ (from O to Rh)."]}, "run_times": ["structure search with the learned potential PET-MAD and D3 (170 atoms): 586 s on 16 vCPUs (AMD EPYC).", "r²SCAN+rVV10 potentials and edges of a bulk crystal in our DFT code (22 atoms): 9 s on 16 vCPUs (AMD EPYC).", "HSE06 band edges of a bulk crystal in our DFT code (22 atoms): 20 s on 60 vCPUs (AMD EPYC).", "r²SCAN+rVV10 relaxation of a slab in our DFT code, 7 runs (60 to 170 atoms): 73 to 1,362 s each on 16 vCPUs (AMD EPYC, Intel Xeon).", "r²SCAN+rVV10 single point of a slab in our DFT code, 3 runs (170 atoms): 241 to 341 s each on 60 vCPUs (AMD EPYC, Intel Xeon).", "r²SCAN+rVV10 single point of a slab in our DFT code, 4 runs (60 to 110 atoms): 85 to 277 s each on 16 vCPUs (AMD EPYC, Intel Xeon)."]}